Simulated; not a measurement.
{"formula": "Sr3As14", "space_group": "P2_1/c", "property": "band gap", "method": {"name": "HSE06, without phonons or spin–orbit coupling, but for the values that name the coupling", "program": "dft", "known_error": "In our tests on 150 semiconductors to which it gave 1 to 4 eV, HSE06 missed the measured gap by 0.3 eV on average, and was up to about 1 eV too narrow in ionic ones."}, "notes": ["HSE06's band edges were sought on its k-mesh, at points where the ground state's bands lie at or near their edges, and where its own levels pointed to a narrower gap. So a place that symmetry doesn't fix is usually taken from those bands, and is only rough.", "Coordinates of k are in the reciprocal axes of the conventional cell."], "values": {"band_gap_eV": 1.63, "gap_type": "indirect", "valence_top_at": "near k = (0.38, 0, −0.37)", "conduction_bottom_at": "near k = (0.47, 0, −0.14)", "least_direct_gap_eV": 1.74, "least_direct_gap_at": "near k = (0.46, 0, −0.19)", "band_gap_with_spin_orbit_eV": 1.63}, "structure": {"cell": {"a": 6.688, "b": 13.432, "c": 11.88, "beta": 123.93}, "sites": [["Sr", "2a", 0, 0, 0], ["Sr", "4e", 0.1994, 0.1627, 0.3796], ["As", "4e", 0.0228, 0.1418, 0.6368], ["As", "4e", 0.2509, 0.2222, 0.1298], ["As", "4e", 0.2725, 0.5097, 0.1859], ["As", "4e", 0.3002, 0.0773, 0.8757], ["As", "4e", 0.342, 0.7136, 0.7209], ["As", "4e", 0.3518, 0.6809, 0.5223], ["As", "4e", 0.4008, 0.5504, 0.8263]], "relaxed_in": "r²SCAN+rVV10", "starting_structure": "a guess, made by putting other elements into another crystal's structure, and relaxing or resizing it with learned potentials"}, "ground_state": {"method": "r²SCAN+rVV10", "program": "dft", "energy_above_hull_meV_per_atom": 24, "band_gap_eV": 1.29, "magnetic_order": "none"}, "notes_on_the_results": {"notes": ["At their nearest, the two edges' k-points lie 0.22 Å⁻¹ apart.", "Spin–orbit coupling doesn't change the gap in r²SCAN on this structure, and so is taken not to change HSE06's."]}, "run_times": {"this_property": ["HSE06 single point with band energies (34 atoms, 12 k-points, bands at 11 k-points): 69 s on 32 vCPUs (Intel Xeon).", "r²SCAN single point (34 atoms, 12 k-points): 46 s on 4 vCPUs (Intel Xeon).", "r²SCAN single point (34 atoms, 48 k-points): 38 s on 16 vCPUs (Intel Xeon).", "r²SCAN single point with band energies, 4 runs (34 atoms, 12 k-points): from 14 s (bands at 14 k-points) to 60 s (bands at 42 k-points) on 16 vCPUs, summing to 2.6 min.", "r²SCAN+SOC single point with band energies (34 atoms, 12 k-points, with a search for the band edges over many further k-points): 42 s on 16 vCPUs (AMD EPYC).", "Together these used 1.7 vCPU-hours.", "Of these, the runs added for a study of the band edges with spin–orbit coupling (methods run: r²SCAN, r²SCAN+SOC) used 65 vCPU-minutes.", "A calculation may also rest on runs that weren't added for it."]}}